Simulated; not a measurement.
{"series": "Mg clusters on hydroxylated α-Al₂O₃(0001), with 15.3 bridging OH per nm²", "what_changes": "the number of atoms", "about": "These values are gathered from the members' own records, and the series may have further members that aren't given here. A pair of members is compared in the methods that have both. The methods disagree on it if two put it in opposite orders, each by more than any stated margin, and it's otherwise too close to tell if one is within that margin. Signs are counted likewise. A percentage is null where the mean size is within the margin. Agreement between methods doesn't show that they're right.", "quantities": [{"quantity": "heaped less flat, for the whole cluster (positive if flat is lower), in eV", "methods_and_checks": ["Slab DFT in our DFT code, on the lowest flat and heaped clusters that a search with learned potentials and DFT found. Each semilocal method relaxed those, and any hybrid's or VASP's values are single points. A positive binding is a gain. One that breaks or much stretches a bond of the slab counts as reacted, and is used only where no other was found, or where most clusters react. A cluster is heaped if an atom sits on top of others, or stands over 1.2 Å above one and clearly further from the slab, so an upright one counts. Any other is called flat, and can be tilted, puckered or even three-dimensional. Either may be a saddle. This method missed our own marks against measurements. In r²SCAN+rVV10, dimers' binding on metals had a median error of 47% (0.09 eV; always guessing the measured median gives 34%), too strong in 6 of 14, with the right sign in 10 of 11 changes over 0.1 eV. Lone atoms' binding, nearly all on metals, had a median error of 26% (0.53 eV; always guessing the measured median gives 15%), too strong in 21 of 26, with the right sign in 48 of 62 changes over 0.1 eV. Whether the flat cluster of six is the lower gave the observed wetting in 50 of 59 pairs, and wrongly said 'wets' in 9 and 'does not wet' in 0, while guessing that metals alone are wetted gets 50. No nitride, silica or passivated face was among these. The search can miss a form's lowest cluster, and the slab, its mesh or a sheet's cell can be too small. A search of twice the effort from another seed, on 25 random pairs whose surface mostly stays intact, ended over 0.1 eV lower for 8 of 129 structures and as much higher for 1 (by at most 1.2 eV, or 11% of that one's binding against free atoms). It found 6 forms that the first hadn't, and missed 3. With a denser mesh (and a metal one layer thicker) or a wider sheet, the binding per atom of 12 clusters of four against free atoms moved by at most 0.09 eV (2%). Heaped less flat moved by at most 0.11 eV (10% of its mean size), but for one case whose new search missed the lowest heap, by 2.0 eV."], "members": [{"member": "2 atoms", "note": "Its flat form's atoms differ in height by 0.8 Å, so that form isn't a level layer. Its own record lists doubts.", "r²SCAN+rVV10": -0.02, "PBEsol": 0.07, "rev-vdW-DF2": 0.05, "HSE06+D3(BJ)": 0.02}, {"member": "3 atoms", "note": "Its flat form's atoms differ in height by 1.2 Å, so that form isn't a level layer. Its own record lists doubts.", "r²SCAN+rVV10": -0.64, "PBEsol": -0.64, "rev-vdW-DF2": -0.48}], "agreement": {"margin": 0.05, "all methods": {"on_each_member's_sign": {"agree": 1, "disagree": 0, "too_close_to_tell": 1}, "on_each_pair's_order": {"agree": 1, "disagree": 0}}, "PBEsol against r²SCAN+rVV10": {"on_each_member's_sign": {"agree": 1, "disagree": 0, "too_close_to_tell": 1}, "on_each_pair's_order": {"agree": 1, "disagree": 0}, "mean_difference": 0.045, "mean_absolute_difference_as_percent_of_the_mean_size": 13.6, "mean_absolute_difference_in_changes_between_members_as_percent_of_their_mean_size": 14.5}, "rev-vdW-DF2 against r²SCAN+rVV10": {"on_each_member's_sign": {"agree": 1, "disagree": 0, "too_close_to_tell": 1}, "on_each_pair's_order": {"agree": 1, "disagree": 0}, "mean_difference": 0.115, "mean_absolute_difference_as_percent_of_the_mean_size": 34.8, "mean_absolute_difference_in_changes_between_members_as_percent_of_their_mean_size": 14.5}}}, {"quantity": "binding of the last atom, against a lone adatom, in eV", "methods_and_checks": ["Slab DFT in our DFT code, on the lowest flat and heaped clusters that a search with learned potentials and DFT found. Each semilocal method relaxed those, and any hybrid's or VASP's values are single points. A positive binding is a gain. One that breaks or much stretches a bond of the slab counts as reacted, and is used only where no other was found, or where most clusters react. A cluster is heaped if an atom sits on top of others, or stands over 1.2 Å above one and clearly further from the slab, so an upright one counts. Any other is called flat, and can be tilted, puckered or even three-dimensional. Either may be a saddle. This method missed our own marks against measurements. In r²SCAN+rVV10, dimers' binding on metals had a median error of 47% (0.09 eV; always guessing the measured median gives 34%), too strong in 6 of 14, with the right sign in 10 of 11 changes over 0.1 eV. Lone atoms' binding, nearly all on metals, had a median error of 26% (0.53 eV; always guessing the measured median gives 15%), too strong in 21 of 26, with the right sign in 48 of 62 changes over 0.1 eV. Whether the flat cluster of six is the lower gave the observed wetting in 50 of 59 pairs, and wrongly said 'wets' in 9 and 'does not wet' in 0, while guessing that metals alone are wetted gets 50. No nitride, silica or passivated face was among these. The search can miss a form's lowest cluster, and the slab, its mesh or a sheet's cell can be too small. A search of twice the effort from another seed, on 25 random pairs whose surface mostly stays intact, ended over 0.1 eV lower for 8 of 129 structures and as much higher for 1 (by at most 1.2 eV, or 11% of that one's binding against free atoms). It found 6 forms that the first hadn't, and missed 3. With a denser mesh (and a metal one layer thicker) or a wider sheet, the binding per atom of 12 clusters of four against free atoms moved by at most 0.09 eV (2%). Heaped less flat moved by at most 0.11 eV (10% of its mean size), but for one case whose new search missed the lowest heap, by 2.0 eV."], "members": [{"member": "2 atoms", "note": "Its flat form's atoms differ in height by 0.8 Å, so that form isn't a level layer. Its own record lists doubts.", "r²SCAN+rVV10": -0.06, "PBEsol": 0.07, "rev-vdW-DF2": -0.1, "HSE06+D3(BJ)": -0.03}, {"member": "3 atoms", "note": "Its flat form's atoms differ in height by 1.2 Å, so that form isn't a level layer. Its own record lists doubts.", "r²SCAN+rVV10": 0.87, "PBEsol": 0.87, "rev-vdW-DF2": 0.6}, {"member": "4 atoms", "note": "Its own record lists doubts.", "r²SCAN+rVV10": 0.76, "PBEsol": 0.76, "rev-vdW-DF2": 0.46}, {"member": "5 atoms", "note": "Its own record lists doubts.", "r²SCAN+rVV10": 0.49, "PBEsol": 0.49, "rev-vdW-DF2": 0.35}, {"member": "6 atoms", "note": "Its own record lists doubts.", "r²SCAN+rVV10": 0.02, "PBEsol": 0.1, "rev-vdW-DF2": -0.13}], "agreement": {"margin": 0.05, "all methods": {"on_each_member's_sign": {"agree": 3, "disagree": 2}, "on_each_pair's_order": {"agree": 9, "disagree": 0, "too_close_to_tell": 1}}, "PBEsol against r²SCAN+rVV10": {"on_each_member's_sign": {"agree": 3, "disagree": 1, "too_close_to_tell": 1}, "on_each_pair's_order": {"agree": 9, "disagree": 0, "too_close_to_tell": 1}, "mean_difference": 0.042, "mean_absolute_difference_as_percent_of_the_mean_size": 9.5, "mean_absolute_difference_in_changes_between_members_as_percent_of_their_mean_size": 13.1}, "rev-vdW-DF2 against r²SCAN+rVV10": {"on_each_member's_sign": {"agree": 4, "disagree": 0, "too_close_to_tell": 1}, "on_each_pair's_order": {"agree": 9, "disagree": 0, "too_close_to_tell": 1}, "mean_difference": -0.18, "mean_absolute_difference_as_percent_of_the_mean_size": 40.9, "mean_absolute_difference_in_changes_between_members_as_percent_of_their_mean_size": 25.0}}}, {"quantity": "energy per atom over the bulk metal, in eV", "methods_and_checks": ["Slab DFT in our DFT code, on the lowest flat and heaped clusters that a search with learned potentials and DFT found. Each semilocal method relaxed those, and any hybrid's or VASP's values are single points. A positive binding is a gain. One that breaks or much stretches a bond of the slab counts as reacted, and is used only where no other was found, or where most clusters react. A cluster is heaped if an atom sits on top of others, or stands over 1.2 Å above one and clearly further from the slab, so an upright one counts. Any other is called flat, and can be tilted, puckered or even three-dimensional. Either may be a saddle. This method missed our own marks against measurements. In r²SCAN+rVV10, dimers' binding on metals had a median error of 47% (0.09 eV; always guessing the measured median gives 34%), too strong in 6 of 14, with the right sign in 10 of 11 changes over 0.1 eV. Lone atoms' binding, nearly all on metals, had a median error of 26% (0.53 eV; always guessing the measured median gives 15%), too strong in 21 of 26, with the right sign in 48 of 62 changes over 0.1 eV. Whether the flat cluster of six is the lower gave the observed wetting in 50 of 59 pairs, and wrongly said 'wets' in 9 and 'does not wet' in 0, while guessing that metals alone are wetted gets 50. No nitride, silica or passivated face was among these. The search can miss a form's lowest cluster, and the slab, its mesh or a sheet's cell can be too small. A search of twice the effort from another seed, on 25 random pairs whose surface mostly stays intact, ended over 0.1 eV lower for 8 of 129 structures and as much higher for 1 (by at most 1.2 eV, or 11% of that one's binding against free atoms). It found 6 forms that the first hadn't, and missed 3. With a denser mesh (and a metal one layer thicker) or a wider sheet, the binding per atom of 12 clusters of four against free atoms moved by at most 0.09 eV (2%). Heaped less flat moved by at most 0.11 eV (10% of its mean size), but for one case whose new search missed the lowest heap, by 2.0 eV."], "members": [{"member": "2 atoms", "note": "Its flat form's atoms differ in height by 0.8 Å, so that form isn't a level layer. Its own record lists doubts.", "r²SCAN+rVV10": 1.32, "PBEsol": 1.27, "rev-vdW-DF2": 1.01}, {"member": "3 atoms", "note": "Its flat form's atoms differ in height by 1.2 Å, so that form isn't a level layer. Its own record lists doubts.", "r²SCAN+rVV10": 1.02, "PBEsol": 0.99, "rev-vdW-DF2": 0.79}, {"member": "4 atoms", "note": "Its own record lists doubts.", "r²SCAN+rVV10": 0.9, "PBEsol": 0.88, "rev-vdW-DF2": 0.72}, {"member": "5 atoms", "note": "Its own record lists doubts.", "r²SCAN+rVV10": 0.88, "PBEsol": 0.86, "rev-vdW-DF2": 0.7}, {"member": "6 atoms", "note": "Its own record lists doubts.", "r²SCAN+rVV10": 0.95, "PBEsol": 0.92, "rev-vdW-DF2": 0.76}], "agreement": {"margin": 0.04, "all methods": {"on_each_member's_sign": {"agree": 5, "disagree": 0}, "on_each_pair's_order": {"agree": 7, "disagree": 0, "too_close_to_tell": 3}}, "PBEsol against r²SCAN+rVV10": {"on_each_member's_sign": {"agree": 5, "disagree": 0}, "on_each_pair's_order": {"agree": 8, "disagree": 0, "too_close_to_tell": 2}, "mean_difference": -0.03, "mean_absolute_difference_as_percent_of_the_mean_size": 3.0, "mean_absolute_difference_in_changes_between_members_as_percent_of_their_mean_size": 7.0}, "rev-vdW-DF2 against r²SCAN+rVV10": {"on_each_member's_sign": {"agree": 5, "disagree": 0}, "on_each_pair's_order": {"agree": 7, "disagree": 0, "too_close_to_tell": 3}, "mean_difference": -0.218, "mean_absolute_difference_as_percent_of_the_mean_size": 21.5, "mean_absolute_difference_in_changes_between_members_as_percent_of_their_mean_size": 31.0}}}]}